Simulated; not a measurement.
{"series": "Reactions of ScHBr2 in the gas: exchange at Sc–Br", "what_changes": "the other molecule", "about": "These values are gathered from the members' own records, and the series may have further members that aren't given here. A pair of members is compared in the methods that have both. The methods disagree on it if two put it in opposite orders, each by more than any stated margin, and it's otherwise too close to tell if one is within that margin. Signs are counted likewise. A percentage is null where the mean size is within the margin. Agreement between methods doesn't show that they're right.", "quantities": [{"quantity": "the reaction's enthalpy at 298 K, in kJ/mol", "methods_and_checks": ["Single points in def2-TZVPD in PySCF, on ωB97X-D3(BJ) structures (or in a few cases ωB97X-V's) that the learned potential OrbMol-v2 proposed, with harmonic thermal terms. Each is one reaction of free molecules in the gas, which was listed by rule, and the pair may react faster in another way. Against measurements on small molecules, ωB97M-V missed three of our five marks. Its reaction enthalpies are off by 7 kJ/mol on average (8%) in 27 cases with no transition metal, which passed, and by 20 (24%) in 14 with one, which missed. Its 16 rates of abstraction are off threefold on average, which passed. Its 12 other rates are off twentyfold, and their changes between like cases by 106%, which missed. The worst are its only two of transition metals: Ti(NMe2)4 with NH3 is ten million times too slow, for no known reason, and Fe(CO)4 with H2, which changes spin, 20,000 times too fast. Its 20 activation energies are off by 7 kJ/mol (42%), which missed. In that order CCSD(T), which lacks that Ti case, is off by 6%, 16%, elevenfold, eightfold and 21%. Four more cases have no calculated rate. Nearly all the rates are of silanes and germanes, and none is of Mo, W, Ru, Rh or Ir, nor of an exchange between centres, a silylation, an addition to an oxo or a transfer of O."], "members": [{"member": "ScHBr2 + AlH3 → ScH2Br + AlH2Br", "note": "Its own record has doubts.", "ωB97M-V": 61.5, "PW6B95-D3(BJ)": 68.3, "PBE0-D3(BJ)": 67.5, "r²SCAN-D4": 70.5}, {"member": "ScHBr2 + BH3 → ScH2Br + BH2Br", "note": "Its own record has doubts.", "ωB97M-V": 134.8, "PW6B95-D3(BJ)": 139.2, "PBE0-D3(BJ)": 137.0, "r²SCAN-D4": 142.5}, {"member": "ScHBr2 + H2 → ScH2Br + HBr", "ωB97M-V": 210.4, "PW6B95-D3(BJ)": 220.3, "PBE0-D3(BJ)": 217.1, "r²SCAN-D4": 227.4}, {"member": "ScHBr2 + SiH4 → ScH2Br + SiH3Br", "ωB97M-V": 139.2, "PW6B95-D3(BJ)": 147.0, "PBE0-D3(BJ)": 145.2, "r²SCAN-D4": 151.8}], "agreement": {"margin": 4.0, "all methods": {"on_each_member's_sign": {"agree": 4, "disagree": 0}, "on_each_pair's_order": {"agree": 6, "disagree": 0}}, "PW6B95-D3(BJ) against ωB97M-V": {"on_each_member's_sign": {"agree": 4, "disagree": 0}, "on_each_pair's_order": {"agree": 6, "disagree": 0}, "mean_difference": 7.22, "mean_absolute_difference_as_percent_of_the_mean_size": 5.3, "mean_absolute_difference_in_changes_between_members_as_percent_of_their_mean_size": 3.9}, "PBE0-D3(BJ) against ωB97M-V": {"on_each_member's_sign": {"agree": 4, "disagree": 0}, "on_each_pair's_order": {"agree": 6, "disagree": 0}, "mean_difference": 5.22, "mean_absolute_difference_as_percent_of_the_mean_size": 3.8, "mean_absolute_difference_in_changes_between_members_as_percent_of_their_mean_size": 3.0}, "r²SCAN-D4 against ωB97M-V": {"on_each_member's_sign": {"agree": 4, "disagree": 0}, "on_each_pair's_order": {"agree": 6, "disagree": 0}, "mean_difference": 11.6, "mean_absolute_difference_as_percent_of_the_mean_size": 8.5, "mean_absolute_difference_in_changes_between_members_as_percent_of_their_mean_size": 7.0}}}]}